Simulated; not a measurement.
{"title": "Diffusion of N through fcc Co, as an interstitial", "series": ["Light impurities in fcc Co, between the sites", "N in elemental metals, between the sites"], "method": "Plane-wave PAW DFT in VASP 6.6.1, in a neutral periodic cell of the ideal crystal, of fixed size, with no spin–orbit coupling. The crystal is treated as wholly ferromagnetic, even above its Curie point, and RPBE leads since r²SCAN overstates such metals' magnetism. No other magnetic order was tried. The learned potentials PET-OMat-S 1.0 and PET-MAD-S 1.6 proposed structures and shaped the optimiser's steps, and give none of the values. RPBE relaxed them with quicker settings: a coarse 2×2×2 k-mesh, a smearing of 0.2 eV, a cutoff of 400 eV, and softer PAW datasets, some with fewer semicore shells. Those also gave the guest's force constants, by central differences with the host held still. Its final energies are single points at 500 eV, with the recommended or harder datasets, on a 6×6×6 mesh in the coarse mesh's density (Harris's energy), extrapolated from a smearing of 0.1 eV to none. For those each structure was given any symmetry that it had within 0.1 Å, and stretched to those datasets' lattice, which was relaxed at 800 eV. r²SCAN and PBEsol gave single points at those structures on the coarse mesh, stretched to each one's own lattice, and take RPBE's correction for the mesh and its force constants. Each relaxed its own gases and elements.", "search": "Between them the potentials found 8 forms and tried 52 paths. RPBE's runs on those that could matter numbered 4 for single points, 1 for relaxations and 1 for searches for saddles. Each new saddle that converged was followed down to its ends. Twenty random cases were searched again, harder and from another seed but with the same potentials. They gave no path that was over 0.02 eV (1%) lower. The guest may push out a host atom that stays near, but the crystal has no other defect. In a real film, grain boundaries are often much faster than the lattice.", "definitions": "A migration barrier is the highest saddle of the lowest path found on which the guest can travel without end in those directions, over its lowest form. Directions are on the conventional cell's three axes. The diffusivity is a lone interstitial's, from harmonic transition-state theory for each hop found, summed over the crystal's network of them. It counts only the guest's own vibrations, and leaves out the host's, tunnelling, recrossing, expansion, melting and changes of phase. The theory fails where a barrier is under a few kT, and an error of 0.1 eV is 0.75 decades at 400 °C. The activation energy and D₀ are those of the tangent to ln D against 1/kT. The permeability is the interstitials' steady flux times a film's thickness, with 1 bar of each named gas on one side and no guest on the other. It assumes a dilute solution, surfaces in equilibrium with the gases, and that no compound of the guest forms, so under a reactive gas it's only a coefficient, to be scaled down to the guest's real activity. A relaxation volume is the defect's swelling of the crystal at a fixed shape: the rise in the cell's pressure times its volume, over the bulk modulus for an even scaling of the perfect crystal. A free crystal's can differ much where the crystal is anisotropic or its atoms shift under pressure, and a small one even in sign. The strain energy is roughly what the even swelling would release, and hasn't been taken off.", "known_errors": "The main method was set against measurements of B, C, N or O in metals, few of which are the metals of chips: 17 activation energies were off by 11% on average (0.16 eV, at worst 0.59, and 8 too high), and their changes between hosts by 43%, with the right sign in 26 of the 27 large ones; 14 diffusivities were off by 1.3 decades on average (at worst 2.8, and 2 too high). That missed our marks for the diffusivities. Any other quantity here is unchecked. In tests, a still finer mesh moved barriers by up to 0.04 eV (3%) in eight cases, harder datasets at 600 eV by up to 0.01 eV (1%) in six, and a self-consistent density by as much in five. The fine mesh's own correction can be 0.2 eV (about 10%), so the path that the coarse one chose may not be quite the lowest. The cell's size wasn't tested. Relaxation volumes come from the coarse mesh, and were up to 12% off for five interstitials, and probably about 20% for copper's vacancy, though one doubtful test gave 50%. A hop that seemed to lie well under the highest had only one single point, which can miss its top.", "host": {"name": "fcc Co", "structure": "face-centred cubic", "space_group": "Fm-3m (225)", "RPBE lattice constants, Å": [3.554, 3.554, 3.554], "RPBE bulk modulus, under a uniform stretch with no relaxation, GPa": 189, "supercell": "108 sites, about 10 Å or more from their images", "moment, μB per atom": {"RPBE": 1.71, "r²SCAN": 1.88, "PBEsol": 1.6}}, "traps": "In RPBE, a vacancy binds this guest by 0.42 eV. Such traps lower the effective diffusivity, but not the steady permeation by interstitials.", "values": {"migration barrier in all three dimensions, eV": {"static": {"RPBE": 1.46, "r²SCAN": 1.57, "PBEsol": 1.69}, "with zero-point energies": {"RPBE": 1.44, "r²SCAN": 1.56, "PBEsol": 1.68}}, "agreement": "RPBE, r²SCAN and PBEsol put the lowest static barrier from 1.46 to 1.69 eV, a spread of 16% of RPBE's value.", "diffusivity": {"log₁₀ D, with D in m²/s": {"100 °C": {"RPBE": -25.9, "r²SCAN": -27.5, "PBEsol": -29.1}, "400 °C": {"RPBE": -17.1, "r²SCAN": -18.0, "PBEsol": -18.9}, "800 °C": {"RPBE": -13.1, "r²SCAN": -13.6, "PBEsol": -14.2}}, "activation energy at 400 °C, eV": {"RPBE": 1.46, "r²SCAN": 1.57, "PBEsol": 1.69}, "log₁₀ D₀ at 400 °C, with D₀ in m²/s": {"RPBE": -6.2, "r²SCAN": -6.2, "PBEsol": -6.2}}, "log₁₀ of the permeability, in atoms m⁻¹ s⁻¹": {"under N₂": {"100 °C": {"RPBE": -11.1, "r²SCAN": -18.1, "PBEsol": -0.7}, "400 °C": {"RPBE": 1.9, "r²SCAN": -1.9, "PBEsol": 7.7}, "800 °C": {"RPBE": 8.1, "r²SCAN": 5.7, "PBEsol": 11.7}}, "under NH₃ and H₂": {"100 °C": {"RPBE": -12.2, "r²SCAN": -21.4, "PBEsol": -7.3}, "400 °C": {"RPBE": 3.9, "r²SCAN": -1.2, "PBEsol": 6.7}, "800 °C": {"RPBE": 11.6, "r²SCAN": 8.4, "PBEsol": 13.3}}}}, "the lowest form, in RPBE": {"form": "The guest lies 1.78 Å from the nearest site, which is one of Co.", "guest's nearest atoms' distances, Å": {"Co": [1.87, 1.87, 1.87, 1.87, 1.87, 1.87]}, "guest's Bader charge, e": -1.12, "guest's Bader volume, Å³": 7.4, "guest's moment, μB": -0.06, "change in the cell's moment, μB": -3.3, "quanta of the guest's vibrations, meV": [64, 64, 64], "relaxation volume, Å³": 4.8, "strain energy of the fixed cell, eV": 0.01, "atoms around the guest (x y z from it, Å)": "Co 0.00 0.00 -1.87; Co 0.00 0.00 1.87; Co -1.87 0.00 0.00; Co 1.87 0.00 0.00; Co 0.00 -1.87 0.00; Co 0.00 1.87 0.00; Co -1.81 -1.81 -1.81; Co -1.81 1.81 -1.81; Co 1.81 -1.81 -1.81; Co 1.81 1.81 -1.81; Co -1.81 -1.81 1.81; Co -1.81 1.81 1.81; Co 1.81 -1.81 1.81; Co 1.81 1.81 1.81"}, "the highest saddle for travel in all three dimensions, in RPBE": {"on a hop in which": "the guest moves 1.53 Å", "form": "The guest lies 1.46 Å from the nearest site, which is one of Co.", "guest's nearest atoms' distances, Å": {"Co": [1.73, 1.73, 1.73, 1.88]}, "guest's Bader charge, e": -0.94, "guest's Bader volume, Å³": 7.8, "guest's moment, μB": -0.07, "change in the cell's moment, μB": -3.7, "quanta of the guest's vibrations across the path, meV": [83, 84], "relaxation volume, Å³": 7.8, "strain energy of the fixed cell, eV": 0.03, "atoms around the guest (x y z from it, Å)": "Co -0.78 0.78 -1.34; Co 1.34 0.78 0.78; Co -0.78 -1.34 0.78; Co 1.09 -1.09 -1.09; Co -0.66 0.66 2.46; Co -2.46 0.66 0.66; Co -0.66 2.46 0.66; Co -2.48 -1.14 -1.14; Co 1.14 2.48 -1.14; Co 1.14 -1.14 2.48; Co 2.93 0.69 -1.13; Co -0.69 -2.93 -1.13; Co 1.13 0.69 -2.93; Co -0.69 -1.13 -2.93; Co 2.93 -1.13 0.69; Co 1.13 -2.93 0.69"}, "path": {"about": "These hops can be repeated without end, with any steps between forms that differ by under 0.35 Å, which are taken to have no barrier and aren't listed. Energies here are RPBE's with the quicker settings, which can be 0.1 eV or more off, over form A, which is the lowest. A form with no energy wasn't fully relaxed in DFT, and its shape may be a learned potential's.", "forms": {"A": {"energy, eV": 0.0, "form": "The guest lies 1.78 Å from the nearest site, which is one of Co.", "guest's nearest atoms' distances, Å": {"Co": [1.87, 1.87, 1.87, 1.87, 1.87, 1.87]}}, "B": {"energy, eV": null, "form": "The guest lies 1.53 Å from the nearest site, which is one of Co.", "guest's nearest atoms' distances, Å": {"Co": [1.75, 1.75, 1.76, 1.76]}}}, "hops": [{"from": "A", "to": "B", "in which": "the guest moves 1.53 Å", "top, eV": 1.47}, {"from": "B", "to": "A", "in which": "the guest moves 1.53 Å", "top, eV": 1.47}]}, "run_times": ["a perfect crystal, relaxed in r²SCAN in VASP, 2 runs (1 to 2 atoms): 142 to 189 s each on 32 vCPUs (AMD EPYC, Intel Xeon).", "a perfect crystal, relaxed in PBEsol in VASP, 2 runs (1 to 2 atoms): 55 to 140 s each on 32 vCPUs (AMD EPYC).", "a perfect crystal, relaxed in RPBE in VASP, 3 runs (1 to 2 atoms): 42 to 172 s each on 32 vCPUs (AMD EPYC).", "a reference gas, relaxed in r²SCAN in VASP, with its vibrations, 3 runs (2 to 4 atoms): 197 to 542 s each on 16 vCPUs (AMD EPYC).", "a reference gas, relaxed in PBEsol in VASP, with its vibrations, 3 runs (2 to 4 atoms): 131 to 211 s each on 16 vCPUs (AMD EPYC).", "a reference gas, relaxed in RPBE in VASP, with its vibrations, 3 runs (2 to 4 atoms): 90 to 210 s each on 16 vCPUs (AMD EPYC).", "single points in RPBE in VASP, with Bader charges by critic2, and RPBE's levels on the fine mesh, 3 runs (108 to 109 atoms): 2,041 to 3,840 s each on 32 vCPUs (AMD EPYC).", "a r²SCAN single point in VASP, on the coarse mesh, 3 runs (108 to 109 atoms): 3,751 to 4,756 s each on 16 vCPUs (AMD EPYC).", "a PBEsol single point in VASP, on the coarse mesh, 3 runs (108 to 109 atoms): 1,685 to 2,207 s each on 16 vCPUs (AMD EPYC).", "a search for forms and paths with the learned potential PET-OMat-S 1.0, which only proposes structures (109 atoms): 396 s on 8 vCPUs (AMD EPYC).", "a search for forms and paths with the learned potential PET-MAD-S 1.6, which only proposes structures (109 atoms): 1,428 s on 8 vCPUs (AMD EPYC).", "the choice of the next runs, with any further paths from the learned potential PET-OMat-S 1.0, 3 runs: 2 to 4 s each on 4 vCPUs (AMD EPYC, Intel Xeon).", "a RPBE single point in VASP, to screen a proposed structure, 4 runs (109 atoms): 834 to 1,423 s each on 16 vCPUs (AMD EPYC, Intel Xeon).", "a RPBE relaxation in VASP, with the guest's force constants (109 atoms): 2,149 s on 32 vCPUs (AMD EPYC).", "a RPBE search for a saddle in VASP, with the guest's force constants and a descent to its ends (109 atoms): 6,038 s on 32 vCPUs (AMD EPYC)."]}